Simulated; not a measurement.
{"property": "how strain changes a point defect's energies", "host": "4H-SiC", "formula": "SiC", "defect": "P on a site of C", "symbol": "P_C", "method": "Plane-wave PAW DFT, in a supercell of 160 sites with one k-point away from Γ, Gaussian smearing of 0.01 eV and no symmetry, at 0 K and without vibrations, dispersion or spin–orbit coupling. Each charge starts from its own lowest site, structure and spin, which a search of many sites, rebonded shapes and random moves had found in r²SCAN and HSE06, without strain and with an older build. HSE06 relaxed the atoms to 0.005 eV/Å without strain, and to 0.01 at each strain of the series. DD-r²SCAN and r²SCAN each moved the atoms again, without strain. Each method has its own lattice and elastic constants, and its cutoff's middle is 390 eV in HSE06, 450 eV in DD-r²SCAN and 450 eV in r²SCAN. DD-r²SCAN is a dielectric-dependent global hybrid on r²SCAN, whose 15.1% of exact exchange is the inverse of r²SCAN's optical permittivity. G₀W₀ gives only the slope of the host's gap, on r²SCAN's orbitals and lattice and among 6×6×2 k-points. Each relaxed cell was searched for lower electronic states. A strained one starts from the unstrained structure and magnetic order, so another form may come lower under strain. Dipoles come from the stress less the perfect supercell's, averaged over the defect's own symmetry. Charged formation energies have Kumagai and Oba's correction, with r²SCAN's static permittivity and its slope in the strain. Their dipoles take the band edge's own slope, in place of the program's estimated offset.", "known_error": "Against measurements, and as a share of their mean size, HSE06 missed the volumes of 12 dopants in Si, Ge, GaAs and diamond by 20% on average, the pressure shifts of 16 levels in Si, Ge, GaAs and InP by 19%, and the traceless dipoles of 6 defects in Si and diamond by 26%, with every clear sign right. Most of those levels' shifts are largely the band's own. No other host was checked, and so no oxide or nitride.", "definitions": "Strain and stress are positive in tension. The conventional cell's a lies along x and its b in the plane of x and y, and tensors are listed as xx, yy, zz, yz, xz and xy. The elastic dipole is minus the formation energy's slope in the strain, with the atoms' chemical potentials fixed. The relaxation volume is that energy's slope in the pressure, where 1 Å³ is 6.24 meV/GPa. It's the crystal's change of volume at a fixed number of sites. An atom's listed neighbours are only its nearest, and may leave out bonds that are over about a tenth longer. A charged defect's values depend on where its electrons go, and have the Fermi level tied to the valence band's top unless they name the conduction band. Where a strain splits either edge, dipoles and slopes take its mean, while the series takes the highest valence state and the lowest conduction one. Under biaxial strain the crystal is a film on the named plane with a free face, and under uniaxial stress a bar along the named direction with free sides, both by linear elasticity. The values hold only for the printed form and its copies under the host's symmetry. Any form on an unlike site or along an unlike bond (basal instead of along c, or the reverse) wasn't strained, though it can lie close in energy and have slopes of the other sign.", "notes": [], "host_crystal": {"space_group": "P6_3mc", "a_b_c_Å": {"HSE06": [3.073, 3.073, 10.056], "DD-r²SCAN": [3.069, 3.069, 10.048], "r²SCAN": [3.078, 3.078, 10.077]}, "volume_per_atom_Å3": {"HSE06": 10.28, "DD-r²SCAN": 10.25, "r²SCAN": 10.33}, "bulk_modulus_GPa": {"HSE06": 233, "DD-r²SCAN": 235, "r²SCAN": 227}, "elastic_constants_in_HSE06_GPa": {"C11": 528, "C12": 115, "C13": 58, "C33": 577, "C44": 171, "C66": 207}, "band_gap_eV": {"HSE06": 3.15, "DD-r²SCAN": 3.51, "r²SCAN": 2.61}, "gap_under_pressure_meV_per_GPa": {"HSE06": 2.4, "DD-r²SCAN": 3.0, "r²SCAN": 2.2, "G₀W₀": 4.4}, "dipole_to_add_per_unit_charge_for_the_conduction_band_in_HSE06_eV": [-2.6, -2.6, 6.7, 0.0, 0.0, 0.0]}, "states": [{"charge": 1, "net_spin_μB": 0, "structure_in_HSE06": {"point_group_within_0.1_Å": "3m", "in_words": "One P has 4 Si at 2.14 to 2.15 Å, and lies on a site of C, which in the perfect crystal has 4 neighbours at a mean 1.88 Å.", "nearest_atoms_Å": ["P 0.00 0.00 0.00", "Si 0.00 2.01 0.74", "Si 1.74 -1.00 0.74", "Si 0.00 0.00 -2.15", "Si -1.75 -1.01 0.74"]}, "Bader_charges_and_volumes_in_HSE06": "P -2.13 e and 21.2 Å³; the perfect host's C -2.86 e and 16.3 Å³; the perfect host's Si +2.86 e and 4.3 Å³", "elastic_dipole_eV": {"HSE06": [18.1, 18.1, 13.9, 0.0, 0.0, 0.0], "DD-r²SCAN": [18.4, 18.4, 14.1, 0.0, 0.0, 0.0], "r²SCAN": [18.1, 18.1, 13.8, 0.0, 0.0, 0.0]}, "relaxation_volume_Å3": {"HSE06": 11.5, "DD-r²SCAN": 11.6, "r²SCAN": 11.8}, "relaxation_volume_with_the_Fermi_level_at_the_conduction_band_Å3": {"HSE06": 11.9, "DD-r²SCAN": 12.1, "r²SCAN": 12.2}, "slopes_of_the_formation_energy": {"meV_per_%_of_biaxial_strain": {"(0 0 1)": {"HSE06": -334, "DD-r²SCAN": -343, "r²SCAN": -338}}, "meV_per_%_of_strain_under_uniaxial_stress": {"[1 0 0]": {"HSE06": -132, "DD-r²SCAN": -137, "r²SCAN": -135}}}}], "agreement_of_the_methods": "Each of the defect's volumes and slopes has 3 methods. Of the 4 that aren't close to zero, they agree on every sign, and their range is a median 2% of the largest size.", "series_in_HSE06": {"hydrostatic_pressure": {"volume_change_%": [-1.5, 0.0, 1.5], "pressure_GPa": [3.6, 0.0, -3.38], "band_gap_eV": [3.154, 3.146, 3.137], "charge_+1": {"change_in_formation_energy_meV": [253, 0, -246], "the_same_at_the_conduction_band_meV": [261, 0, -255], "mean_distance_from_P_to_its_4_nearest_Si_Å": [2.137, 2.146, 2.155]}}, "biaxial_strain_on_(0 0 1)": {"strain_%": [-2.0, -1.0, 0.0, 1.0, 2.0], "stress_GPa": [-13.71, -6.58, 0.0, 6.06, 11.62], "volume_change_per_unit_strain": 1.8, "band_gap_eV": [2.986, 3.073, 3.146, 3.145, 3.042], "rise_of_the_valence_top_beyond_its_mean_slope_meV": [14, 3, 0, 62, 158], "charge_+1": {"change_in_formation_energy_meV": [703, 343, 0, -267, -489], "the_same_at_the_conduction_band_meV": [543, 270, 0, -268, -593], "mean_distance_from_P_to_its_4_nearest_Si_Å": [2.124, 2.135, 2.146, 2.157, 2.169]}}, "uniaxial_stress_along_[1 0 0]": {"strain_%": [-1.0, 0.0, 1.0], "stress_GPa": [-5.12, 0.0, 4.87], "volume_change_per_unit_strain": 0.71, "band_gap_eV": [3.04, 3.146, 3.068], "rise_of_the_valence_top_beyond_its_mean_slope_meV": [55, 0, 50], "charge_+1": {"change_in_formation_energy_meV": [187, 0, -82], "the_same_at_the_conduction_band_meV": [81, 0, -160], "mean_distance_from_P_to_its_4_nearest_Si_Å": [2.142, 2.146, 2.15]}}}, "run_times": ["HSE06 relaxation and search for lower states of the perfect supercell, in the DFT code (160 atoms): 23 s on one H100.", "HSE06 relaxation and search for lower states, in the DFT code (160 atoms): 23 s on one H200.", "HSE06 relaxations and searches for lower states under strain of the perfect supercell, in the DFT code, 3 runs (160 atoms): 32 to 58 s each on one H200.", "HSE06 relaxations and searches for lower states under strain, in the DFT code (160 atoms): 93 s on one H200.", "DD-r²SCAN relaxation and search for lower states of the perfect supercell, in the DFT code (160 atoms): 25 s on one H200.", "DD-r²SCAN relaxation and search for lower states, in the DFT code (160 atoms): 34 s on one H200.", "r²SCAN relaxation and search for lower states of the perfect supercell, in the DFT code (160 atoms): 68 s on 8 vCPUs (AMD EPYC).", "r²SCAN relaxation and search for lower states, in the DFT code (160 atoms): 47 s on 8 vCPUs (AMD EPYC)."]}